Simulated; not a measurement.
{"film": "amorphous In–Ga–Sn–Zn oxide (In:Ga:Sn:Zn = 2:1:1:2)", "defect": "one H in an oxygen vacancy", "series": "Single H atoms in oxygen vacancies in amorphous In–Ga–Sn–Zn oxide (In:Ga:Sn:Zn = 2:1:1:2), from site to site", "method": "Plane-wave PAW DFT in our DFT code, at the one k-point (¼, ¼, ¼) and at the film's own fixed lattice. r²SCAN found the structures, with the middle of a smooth cutoff at 330 eV in the searches and then at 540 eV. HSE06, DD-PBE0 and HISS are single points at those structures, at 510 eV. DD-PBE0 has 1/ε∞ = 0.259 of exact exchange, by the film's calculated ε∞, and HISS is a double range-separated hybrid. An even number of electrons was relaxed without spin, and then tested for a lower magnetic state in r²SCAN, but in the hybrids only at saddles with a narrow gap. \"HSE06, relaxed\" is no single point, but has each structure converged again in HSE06. At each charge DFT relaxed starting structures about the site, and for a full shell that stayed there a learned potential proposed more. The lowest form at the site was taken, which needn't be the lowest in the cell. Where hops were searched, it then settled, step by step, into any lower minimum that it reaches with its electrons kept, either over less than 0.2 eV or, if that minimum is no hop away, by a way no higher than its lowest hop. Values are for the settled form unless they say otherwise. Only forms with the H on metal were searched, and a hydroxyl beside trapped electrons may lie lower, as one did by 1.1 eV in r²SCAN in a cell of amorphous SnO₂. Further electrons count as the defect's if a metal within 4.2 Å of the H has a good share of them, so their trap may be a new bond beside it. Some starts at −1 moved metals, an O or the H by 1 to 3 Å to make room for one, and how fast such a form arises is unknown. The learned potential followed up only the first round of those starts, and only where that gave a new or lower form. A hop moves an O or H by over 1.5 Å to another site, or changes what an H is bonded to. It keeps any trapped electrons at every minimum and saddle on its way, and in r²SCAN has a barrier back of at least 0.15 eV. Its barrier is r²SCAN's highest saddle over the start, with no zero-point energy or correction for images. Where it has several, those within 0.1 eV of that one were tested too, and some lower ones, as where its prefactor is large. Its rate adds the waiting time over any of them that lengthens the wait by a quarter or more in some method. An untested one may still be the slowest. A rate is along that one way, and counts no time in any minimum but the start. A hop's end may fall further. A single hop may be undone, so these aren't the activation energies of diffusion. Climbing-image nudged elastic bands (NEBs) ran towards the likeliest neighbouring minima. A saddle was sought at each hump, and any that converged was relaxed down both sides, until saddles, or NEBs with no hump, joined the two ends, or a few rounds had run. The lowest hops found are given, with each sort of end in turn. Rates are from harmonic transition-state theory with quantum modes and no thermal expansion, times Skodje and Truhlar's tunnelling factor for a parabolic barrier. A prefactor is one saddle's rate divided by exp(−barrier/kT), so it includes the zero-point energy, which the barrier leaves out. Every method's rate has r²SCAN's prefactor, in which any other mode within 15 cm⁻¹ of zero counts as 15. The modes are the whole cell's, at the lower cutoff. Structures and charges are r²SCAN's. A metal counts as bonded to O and to H within 2.65 and 2.45 Å for In, 2.35 and 2.2 Å for Ga, 2.6 and 2.35 Å for Sn and 2.5 and 2.25 Å for Zn. A bond to O is broken or made if it passes that by 0.15 Å on both sides. Coordinates are in Å from the O, the vacant site, the H or the middle of two H.", "film's_making": "The film is modelled by 6 cubic and periodic cells of 145 atoms, with no surface and no hydrogen of their own. They're fully oxidised (In at +3, Ga at +3, Sn at +4, Zn at +2), so no cation dopes them, and they have no carriers. A learned potential cooled each from a melt, at 30 K/ps from 1,900 to 700 K, at no pressure. Its cations began mixed at random, and cells so small can't show whether they would separate. 1 more of this film's cells was dropped for beginning to crystallise. r²SCAN relaxed the cells to zero pressure, though a cube keeps a shear stress, mostly of 1 to 2 GPa, and aged them: it put a vacancy (neutral, and +2) or a proton at each O, or a hydride beside each metal atom, relaxed, undid that and relaxed again, and kept forms that were over 0.04 eV lower with no O–O or metal–metal bond. A wider search can still find lower ones. A sputtered or ALD film isn't made so, and its structure may differ.", "known_errors": "A random sample of defects was repeated, across some tens of amorphous oxides of In or Sn with various other cations. At the same structures, 55 r²SCAN barriers differed in VASP by 0.04 eV (root mean square; 5% of their mean). Against the RPA at the same structures, 227 barriers differed by 14% of their mean in r²SCAN, 8% in HSE06, 7% in DD-PBE0 and 18% in HISS (root mean squares). On average r²SCAN's were 7% lower, and HISS's 7% higher. The following tests are of the same methods in amorphous In–Ga–Zn oxides, and not in this film. At 34 sites r²SCAN's search was repeated with twice the effort and another seed. Of their 50 lowest barriers, 37 stayed within 0.05 eV. The rest moved by a median of 24%, and three several-fold, mostly as the defect began in another form. At the full cutoff and with opposite finite differences, 12 hops' r²SCAN prefactors moved by 0.08 of a decade (root mean square; 20%), but the harmonic approximation itself wasn't tested. Converged again in cells eight times as large, in r²SCAN at the lower cutoff, 61 barriers moved by 0.10 eV (root mean square; 12% of their mean), and most where the defect rearranges the film widely. Nine more had saddles whose filled level lay over r²SCAN's conduction edge or within 0.3 eV of it, and at least four of those ionised. Even with their electrons kept at the defect, the nine fell by 25% on average (17% in HSE06 at those structures), and two by over 75%.", "lab_check": "Nothing that this method gives for defects in this film has been checked against measurements. Against six measured amorphous oxides with Sn or Mg, HSE06's gaps were on average 31% too narrow, and HISS's and DD-PBE0's 12 and 15% off (root mean squares). What follows is of the same method in oxides of In, Ga and Zn alone. We found no measured barrier or rate that is known to be this defect's, so these values are unchecked. Models of films' anneals and transistors' drift that were built on like calculations have missed their tests against measurements.", "cell": {"atoms": "In20 Ga10 Sn10 Zn20 O85", "side_Å": 12.06, "film's_density_g/cm³": 6.36}, "site": "cell 2, site 144 (In3), an O that was chosen at random, apart from its cell's others", "charges": [{"charge": "+1", "start": {"vacant_O_site_in_the_perfect_film": {"its_metals_(and_how_many_O_each_has)": "In at 2.07 Å (6 O), In at 2.07 Å (5 O), In at 2.09 Å (5 O)", "Bader_charge_e": -1.28, "electron's_potential_energy_over_the_mean_at_O_eV": 0.16}, "hydrogen_is": "H on metal", "hydrogen": [{"nearest_O_Å": 2.646, "its_metals": "In at 1.78 Å (4 O), In at 2.19 Å (6 O)", "Bader_charge_e": -0.43}]}, "search": "50 relaxations at neighbouring places, 38 NEBs and 45 saddles", "ionising": "It can give electrons to the conduction band, as it becomes a hydroxyl. In r²SCAN the lowest such way found has its top 1.37 eV over the start. That is only an upper bound, and has no rate, since the band lies well over its true edge at this k-point.", "hops": [{"hop": "from H on metal to a hydroxyl", "saddles_on_the_way": 2, "H_moves_Å": [2.53], "film's_change": {"furthest_move": "In by 0.92 Å", "move_over_0.5_Å": "1 In, 1 Zn and 1 O", "bonds_broken": "2 In–O", "bonds_made": "1 In–O and 1 Zn–O"}, "saddle": {"its_unstable_mode_moves_most": "H", "hydrogen": [{"nearest_O_Å": 1.544, "its_metals": "In at 1.88 Å (4 O), Zn at 2.10 Å (5 O)", "Bader_charge_e": -0.03}], "atoms_within_3.5_Å_of_the_moving_H_xyz": "H 0.00 0.00 0.00; O 0.02 -1.47 0.48; In -0.14 1.34 -1.31; Zn 0.27 -0.34 2.06; O -2.20 0.46 -1.64; O 2.33 -0.61 1.69; O 0.93 1.42 2.55; In -1.81 -2.51 -0.09; O 0.31 0.29 -3.09; In 1.53 -2.71 -0.55; O -2.89 -0.91 0.97; O 2.10 1.80 -1.71; O -0.57 -2.60 -1.87; O -1.56 0.43 2.94; Zn -1.34 -0.93 -2.93", "imaginary_wavenumber_cm⁻¹": 989}, "end": {"hydrogen_is": "a hydroxyl", "hydrogen": [{"nearest_O_Å": 0.97, "next_O_Å": 2.55, "between_those_O_Å": 2.63, "nearest_O's_metals": "Zn at 2.04 Å (5 O), In at 2.29 Å (6 O), In at 2.31 Å (6 O)", "Bader_charge_e": 0.53}], "trapped_electrons": {"of_the_highest_filled_level": "In with 4 O has 24% (and gains 0.85 e), In with 5 O has 9% (and gains 0.26 e)", "closest_of_those_metals": "In–In at 2.86 Å, against 3.51 in the perfect film"}}, "end_over_the_start_eV": {"r²SCAN": 0.01, "HSE06": -0.09, "DD-PBE0": -0.08, "HISS": 0.01, "HSE06, relaxed": -0.09}, "barrier_eV": {"r²SCAN": 1.16, "HSE06": 1.21, "DD-PBE0": 1.23, "HISS": 1.36, "HSE06, relaxed": 1.22}, "barrier's_range_across_methods": {"eV": 0.2, "percent_of_their_mean": 16}, "zero-point_change_eV": -0.03, "rates": {"100 °C": {"prefactor_THz": 7.5, "log10_of_the_rate_per_second": {"r²SCAN": -2.8, "HSE06": -3.5, "DD-PBE0": -3.7, "HISS": -5.5, "HSE06, relaxed": -3.6}, "range_in_decades": 2.7, "H's_rate_over_D's": 2.6}, "250 °C": {"prefactor_THz": 4.2, "log10_of_the_rate_per_second": {"r²SCAN": 1.4, "HSE06": 0.9, "DD-PBE0": 0.8, "HISS": -0.5, "HSE06, relaxed": 0.8}, "range_in_decades": 1.9, "H's_rate_over_D's": 1.9}, "400 °C": {"prefactor_THz": 3.3, "log10_of_the_rate_per_second": {"r²SCAN": 3.8, "HSE06": 3.4, "DD-PBE0": 3.3, "HISS": 2.4, "HSE06, relaxed": 3.4}, "range_in_decades": 1.5, "H's_rate_over_D's": 1.6}}}, {"hop": "from H on metal to a hydroxyl", "saddles_on_the_way": 3, "H_moves_Å": [2.96], "film's_change": {"furthest_move": "Zn by 1.02 Å", "move_over_0.5_Å": "6 Zn, 1 Ga, 1 In and 2 O", "bonds_broken": "3 In–O, 1 Ga–O, 2 Sn–O and 10 Zn–O", "bonds_made": "1 In–O, 1 Ga–O and 11 Zn–O"}, "saddle": {"its_unstable_mode_moves_most": "H", "hydrogen": [{"nearest_O_Å": 1.519, "its_metals": "In at 1.83 Å (3 O), In at 2.44 Å (5 O)", "Bader_charge_e": -0.06}], "atoms_within_3.5_Å_of_the_moving_H_xyz": "H 0.00 0.00 0.00; O 1.16 0.01 -0.98; In -1.45 -1.06 -0.36; In -0.81 1.54 1.71; O 1.28 1.33 1.64; Zn 0.47 1.46 -2.10; O -0.84 -1.39 -2.34; Ga 2.83 -0.33 -0.24; O -1.17 2.66 -0.01; Zn 1.26 -1.59 -2.35; O -0.37 -0.11 3.16; Sn 1.63 -0.29 2.79; O -1.28 -2.82 0.98; O 1.07 -2.15 2.35", "imaginary_wavenumber_cm⁻¹": 1115}, "end": {"hydrogen_is": "a hydroxyl", "hydrogen": [{"nearest_O_Å": 1.007, "next_O_Å": 1.59, "between_those_O_Å": 2.56, "nearest_O's_metals": "Ga at 1.92 Å (4 O), Zn at 2.05 Å (4 O), Zn at 2.40 Å (5 O)", "Bader_charge_e": 0.61}], "trapped_electrons": {"of_the_highest_filled_level": "In with 3 O has 21% (and gains 0.71 e), In with 4 O has 14% (and gains 0.44 e)", "closest_of_those_metals": "In–In at 2.87 Å, against 3.51 in the perfect film"}}, "end_over_the_start_eV": {"r²SCAN": 0.11, "HSE06": -0.01, "DD-PBE0": 0.0, "HISS": 0.22, "HSE06, relaxed": -0.06}, "barrier_eV": {"r²SCAN": 1.25, "HSE06": 1.29, "DD-PBE0": 1.32, "HISS": 1.62, "HSE06, relaxed": 1.29}, "barrier's_range_across_methods": {"eV": 0.37, "percent_of_their_mean": 27}, "zero-point_change_eV": -0.09, "rates": {"100 °C": {"prefactor_THz": 870.0, "log10_of_the_rate_per_second": {"r²SCAN": -1.9, "HSE06": -2.5, "DD-PBE0": -2.8, "HISS": -6.9, "HSE06, relaxed": -2.4}, "range_in_decades": 5.0, "H's_rate_over_D's": 2.7}, "250 °C": {"prefactor_THz": 350.0, "log10_of_the_rate_per_second": {"r²SCAN": 2.5, "HSE06": 2.1, "DD-PBE0": 1.9, "HISS": -1.0, "HSE06, relaxed": 2.1}, "range_in_decades": 3.5, "H's_rate_over_D's": 1.9}, "400 °C": {"prefactor_THz": 240.0, "log10_of_the_rate_per_second": {"r²SCAN": 5.0, "HSE06": 4.7, "DD-PBE0": 4.5, "HISS": 2.3, "HSE06, relaxed": 4.8}, "range_in_decades": 2.8, "H's_rate_over_D's": 1.7}}}, {"hop": "H moves among the metals", "saddles_on_the_way": 3, "H_moves_Å": [3.5], "film's_change": {"furthest_move": "Zn by 1.22 Å", "move_over_0.5_Å": "5 Zn, 7 O and 2 In", "bonds_broken": "4 In–O, 1 Ga–O, 1 Sn–O and 7 Zn–O", "bonds_made": "5 In–O and 12 Zn–O"}, "saddle": {"its_unstable_mode_moves_most": "H", "hydrogen": [{"nearest_O_Å": 2.251, "its_metals": "Ga at 1.95 Å (5 O), In at 1.96 Å (4 O)", "Bader_charge_e": -0.41}], "atoms_within_3.5_Å_of_the_moving_H_xyz": "H 0.00 0.00 0.00; Ga 1.44 1.26 -0.35; In -1.70 0.26 -0.93; O -0.07 1.74 -1.42; O 0.40 -0.96 2.15; O -1.92 -1.40 0.62; O 2.44 0.56 1.21; O 0.72 2.46 1.25; Zn 0.62 -0.19 -2.78; O 2.29 0.17 -1.74; Zn -1.65 -0.63 2.38; In -0.40 -2.96 -0.08; O 0.20 -2.13 -2.14; Sn 1.08 0.82 2.75; O -0.95 1.20 2.81; O 1.77 -2.73 -0.34; O -1.38 -0.09 -2.97; Zn 3.06 -1.34 -0.83", "imaginary_wavenumber_cm⁻¹": 119}, "end": {"hydrogen_is": "H on metal", "hydrogen": [{"nearest_O_Å": 2.429, "its_metals": "Ga at 1.60 Å (4 O), In at 2.41 Å (4 O)", "Bader_charge_e": -0.41}]}, "end_over_the_start_eV": {"r²SCAN": 1.72, "HSE06": 1.91, "DD-PBE0": 1.94, "HISS": 2.36}, "barrier_eV": {"r²SCAN": 1.96, "HSE06": 2.2, "DD-PBE0": 2.23, "HISS": 2.66, "HSE06, relaxed": 2.2}, "barrier's_range_across_methods": {"eV": 0.71, "percent_of_their_mean": 31}, "zero-point_change_eV": -0.12, "rates": {"100 °C": {"prefactor_THz": 390.0, "log10_of_the_rate_per_second": {"r²SCAN": -11.8, "HSE06": -15.2, "DD-PBE0": -15.6, "HISS": -21.4, "HSE06, relaxed": -15.2}, "range_in_decades": 9.5, "H's_rate_over_D's": 1.2}, "250 °C": {"prefactor_THz": 210.0, "log10_of_the_rate_per_second": {"r²SCAN": -4.5, "HSE06": -6.9, "DD-PBE0": -7.2, "HISS": -11.3, "HSE06, relaxed": -6.9}, "range_in_decades": 6.8, "H's_rate_over_D's": 1.1}, "400 °C": {"prefactor_THz": 160.0, "log10_of_the_rate_per_second": {"r²SCAN": -0.4, "HSE06": -2.3, "DD-PBE0": -2.5, "HISS": -5.7, "HSE06, relaxed": -2.3}, "range_in_decades": 5.3, "H's_rate_over_D's": 1.1}}, "notes": ["At the end, relaxing in HSE06 led to another structure, with a move of 2.3 Å, so that has no value."]}]}], "note_on_the_runs": "A run of rough relaxations has up to four, with the time of all and the steps of the longest.", "run_times": ["rough r²SCAN relaxations of a search, in our DFT code, 18 runs (145 atoms): 388 to 1,882 s each on 4 vCPUs (AMD EPYC, Intel Xeon).", "rough r²SCAN bands, with their saddles and descents, in our DFT code, 38 runs (145 atoms): 243 to 4,139 s each on 4 vCPUs (AMD EPYC, Intel Xeon).", "r²SCAN saddle search and single point, in our DFT code, 4 runs (145 atoms): 183 to 463 s each on 8 vCPUs (AMD EPYC, Intel Xeon).", "single points in HSE06, DD-PBE0, HISS, with the search for lower states, in our DFT code, 6 runs (145 atoms): 36 to 37 s each on one H100.", "HSE06 saddle search and single point, in our DFT code, 3 runs (145 atoms): 28 to 34 s each on one H100.", "r²SCAN relaxation and single point, in our DFT code, 3 runs (145 atoms): 152 to 366 s each on 8 vCPUs (AMD EPYC 9755, Intel Xeon).", "HSE06 relaxation and single point, in our DFT code, 3 runs (145 atoms): 23 to 27 s each on one H100.", "the whole cell's rough r²SCAN force constants, by finite differences, in our DFT code, 4 runs (145 atoms): 129 to 139 s each on one H100."]}